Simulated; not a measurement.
{"reaction": "TiF4 + Si2H6 → Ti(SiH3)F3 + SiH3F", "what": "Silylation in the gas: F on Ti changes places with SiH3 on the Si of Si2H6.", "about": "One reaction of two uncharged molecules in the gas. The first is a precursor for atomic layer or chemical vapour deposition, a fragment of one or the product of its earlier exchanges, and the other a co-reactant, etchant, by-product or radical that it may meet. Such reactions run where doses overlap, and are only analogues of those on a surface. The reaction was listed by rule, so the same pair may react faster in another way, and its molecules may never have been made. Each is taken as a monomer, though some, such as BH3 and many of Al's, dimerise. Formulas show which atoms are joined, and no multiple bonds.", "method": {"program": "PySCF 2.15.1, in Gaussian basis sets with density fitting. Elements beyond Kr have scalar-relativistic core potentials, and lighter ones no relativity.", "search": "The learned potential OrbMol-v2 searched each molecule's shapes, conformers and spins. It sought the path from random guesses with the bonds half made, and by drawing the free molecules together, and followed each saddle down on both sides. Isomers of one complex are taken to interconvert freely.", "structures": "The lowest few forms of each molecule and the lowest path's saddles were relaxed in ωB97X-D3(BJ), in def2-TZVP with def2-SVP on C and H. So were that path's intermediates, and the reactants' complex and the deepest one where the potential binds them by over 34 kJ/mol, in one whole spin. That functional also gave the harmonic vibrations (by finite differences), the dipoles, the Mayer bond orders and the Hirshfeld charges, whose free atoms are spherical, spin-restricted Hartree–Fock ones.", "energies": "Single points on those structures in def2-TZVPD, with no counterpoise correction. ωB97M-V is the main method, and each molecule has the spin that is lowest in it. Open shells are unrestricted, and so is a singlet saddle, pair's complex or molecule with a partly filled d shell, where ωB97X-D3(BJ) finds that lower. Those states were tested for stability only in that functional, from which the others start. The d⁰ molecules of Cr, Ru and Os were tested too, unless a doubt says otherwise, but are taken as open shells only where all four functionals prefer that by 8 kJ/mol or more, since exact exchange favours it. Other singlet molecules are restricted and untested. r²SCAN has no exact exchange, and usually puts barriers too low. Spin–orbit coupling is left out, but for the levels of free O, OH and halogen atoms, which are from separate first-order PBE0 runs in our DFT code.", "CCSD(T)": "On restricted Hartree–Fock orbitals with a frozen core, in def2-TZVPP, plus MP2's change on going to def2-QZVPP. It isn't extrapolated to a complete basis. Transition metals' outer s and p shells, and the d shells of Ga to Br and In to I, are correlated in these valence bases with no counterpoise correction, which overbinds their saddles and complexes (by up to 26 kJ/mol, or 39%, in a few tests in MP2).", "thermal_terms": "Ideal gases at 1 bar, of rigid rotors with unscaled harmonic vibrations, each in one conformer. The entropy of modes under about 100 cm⁻¹ is damped by Grimme's formula. All the methods share these terms.", "rates": "Transition-state theory from the free reactants over each saddle, with Eckart's tunnelling. That is in series with their meeting, as hard spheres 5 Å across, and with the products' parting, by detailed balance with such a meeting (or for a single product, with its falling apart at kT/h). They're forward rates, in the limit of high pressure, with any complex in a steady state. An error of 10 kJ/mol changes one eightfold at 300 °C. The shared entropies' error can be tenfold too, and isn't in the spread."}, "known_errors": ["Against measurements on small molecules, ωB97M-V missed three of our five marks. Its reaction enthalpies are off by 7 kJ/mol on average (8%) in 27 cases with no transition metal, which passed, and by 20 (24%) in 14 with one, which missed. Its 16 rates of abstraction are off threefold on average, which passed. Its 12 other rates are off twentyfold, and their changes between like cases by 106%, which missed. The worst are its only two of transition metals: Ti(NMe2)4 with NH3 is ten million times too slow, for no known reason, and Fe(CO)4 with H2, which changes spin, 20,000 times too fast. Its 20 activation energies are off by 7 kJ/mol (42%), which missed. In that order CCSD(T), which lacks that Ti case, is off by 6%, 16%, elevenfold, eightfold and 21%. Four more cases have no calculated rate. Nearly all the rates are of silanes and germanes, and none is of Mo, W, Ru, Rh or Ir, nor of an exchange between centres, a silylation, an addition to an oxo or a transfer of O.", "In 47 random cases with a rate, most of them small, a separate search from other random starts gave one over ten times higher in 1 (2%), by 300,000 times, and over ten times lower in 2.", "DFT refines only the potential's lowest saddle for a stage, unless that fails. "], "molecules": {"TiF4": {"spin": "singlet", "reacting_bonds": ["Ti–F 1.74 Å, order 0.98"], "dipole_D": 0.0, "symmetry_number": 12}, "Si2H6": {"spin": "singlet", "reacting_bonds": ["Si–Si 2.33 Å, order 0.95"], "charges_e": ["Si +0.20"], "dipole_D": 0.0, "symmetry_number": 6}, "Ti(SiH3)F3": {"spin": "singlet", "reacting_bonds": ["Ti–Si 2.54 Å, order 0.96"], "dipole_D": 0.55, "symmetry_number": 3}, "SiH3F": {"spin": "singlet", "reacting_bonds": ["Si–F 1.61 Å, order 1.06"], "charges_e": ["Si +0.43"], "dipole_D": 1.32, "symmetry_number": 3}}, "reaction_enthalpy_at_298_K_kJ_mol": {"ωB97M-V": 60.2, "PW6B95-D3(BJ)": 64.0, "PBE0-D3(BJ)": 74.5, "r²SCAN-D4": 81.3, "CCSD(T)": 60.3, "range": "21.1 kJ/mol, 31% of their mean size", "signs": "agree"}, "of_which_zero_point_kJ_mol": 0.4, "reaction_entropy_at_298_K_J_mol_K": 21.7, "ωB97M-V_reaction_free_energy_at_1_bar_kJ_mol": {"100 °C": 52.5, "200 °C": 51.0, "300 °C": 49.6, "400 °C": 48.3}, "paths": [{"whole_spin": "singlet", "tries": 216, "path": "The lowest found. A lower one may exist.", "stages": [{"saddle_between": "the reactants' complex and the products' complex, by descents in DFT", "imaginary_mode_cm-1": "275i", "enthalpy_over_the_free_reactants_at_298_K_kJ_mol": {"ωB97M-V": 153.4, "PW6B95-D3(BJ)": 139.6, "PBE0-D3(BJ)": 149.3, "r²SCAN-D4": 143.4, "CCSD(T)": 156.2, "range": "16.6 kJ/mol, 11% of their mean size", "signs": "agree"}, "of_which_zero_point_kJ_mol": 6.5, "entropy_at_298_K_J_mol_K": -153.1, "parting": ["Ti–F 2.06 Å, order 0.33", "Si–Si 2.59 Å, order 0.52"], "forming": ["Ti–Si 2.69 Å, order 0.56", "Si–F 1.78 Å, order 0.66"], "other_bonds_between_the_two": ["Ti–Si 2.73 Å, order 0.34"], "charge_on_the_first_reactants_atoms_e": -0.16, "structure_Å": "Ti 0.00 0.00 0.00; F -0.34 0.08 1.70; F -1.50 -0.33 -0.84; F 0.39 -2.02 -0.05; F 0.38 1.62 -0.55; Si 1.49 -1.79 -1.42; H 1.30 -3.21 -1.78; H 2.90 -1.54 -1.85; H 0.63 -0.87 -2.22; Si 2.69 -0.08 0.12; H 3.41 0.76 -0.86; H 3.55 -1.17 0.65; H 2.26 0.74 1.29"}]}], "rates": {"°C": [100, 200, 300, 400], "log10_rate_constant_cm3_per_molecule_and_s": {"ωB97M-V": [-35.9, -31.2, -28.1, -25.9], "PW6B95-D3(BJ)": [-34.0, -29.7, -26.9, -24.9], "PBE0-D3(BJ)": [-35.3, -30.8, -27.7, -25.6], "r²SCAN-D4": [-34.5, -30.1, -27.2, -25.2], "CCSD(T)": [-36.3, -31.5, -28.4, -26.1], "range": [2.3, 1.8, 1.5, 1.2]}, "ωB97M-V_log10_chance_per_collision": [-26.4, -21.8, -18.8, -16.6], "ωB97M-V_limited_at_300_°C_by": "a saddle", "ωB97M-V_tunnelling_factor_at_the_highest_saddle": [1.0, 1.0, 1.0, 1.0]}, "run_times": ["search over shapes, conformers and spins, with the learned potential OrbMol-v2, 4 runs (5 to 8 atoms): 13 to 26 s each on 4 vCPUs (AMD EPYC, Intel Xeon).", "ωB97X-D3(BJ) relaxations and vibrations, and single points in four functionals, in PySCF, 2 runs (5 to 8 atoms): 105 to 225 s each on 8 vCPUs (AMD EPYC).", "ωB97X-D3(BJ) relaxations and vibrations, and single points in four functionals, in PySCF, 2 runs (5 to 8 atoms): 30 to 60 s each on 4 vCPUs (AMD EPYC).", "search for a reaction's path, with the learned potential OrbMol-v2, 2 runs (13 atoms): 418 to 599 s each on 16 vCPUs (AMD EPYC).", "ωB97X-D3(BJ) saddle search and vibrations, and single points in four functionals, in PySCF (13 atoms): 2,552 s on 8 vCPUs (AMD EPYC).", "CCSD(T) in a triple-zeta basis, and MP2 in that and a quadruple-zeta one, in PySCF (13 atoms): 1,596 s on 16 vCPUs (AMD EPYC).", "CCSD(T) in a triple-zeta basis, and MP2 in that and a quadruple-zeta one, in PySCF, 2 runs (5 to 8 atoms): 162 to 671 s each on 8 vCPUs (AMD EPYC).", "CCSD(T) in a triple-zeta basis, and MP2 in that and a quadruple-zeta one, in PySCF, 2 runs (5 to 8 atoms): 18 to 59 s each on 4 vCPUs (AMD EPYC)."]}